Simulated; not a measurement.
{"title": "A radical breaks one of a surface atom's bonds (the etchant: Br; the surface: Ge(110), with one H on each top Ge atom; the site: 1; the bond: to *Ge (a back bond); the atom's end groups: Br₃; the atom's bonds to the solid: 1; the atom that the radical attacks: the reacting one; the earlier steps: 2 × HBr)", "sort": "a radical breaks one of a surface atom's bonds", "series": [{"series": "A radical breaks one of a surface atom's bonds (the etchant: Br; the atom's end groups: Br₃; the atom's bonds to the solid: 1; the atom that the radical attacks: the reacting one; the earlier steps: 2 × HBr; the kind of bond: one to the solid)", "what_changes": "the surface and its site", "here": "Ge(110), with one H on each top Ge atom; site 1; (*Ge)GeBr₃; bond to *Ge (a back bond)"}, {"series": "A radical breaks one of a surface atom's bonds (the etchant: Br; the surface: Ge(110), with one H on each top Ge atom; the site: 1; the atom's end groups at first: Br; the atom that the radical attacks: the reacting one; the kind of bond: one to the solid; the earlier steps' gas: HBr)", "what_changes": "the number of earlier steps on that atom, and where an atom has unlike bonds the one that breaks", "here": "2, (*Ge)GeBr₃, bond to *Ge (a back bond)"}, {"series": "A radical breaks one of a surface atom's bonds (the etchant: X; the surface: Ge(110), with one H on each top Ge atom; the site: 1; the bond: to *Ge (a back bond); the atom's end groups: X₃; the atom's bonds to the solid: 1; the atom that the radical attacks: the reacting one; the earlier steps: 2 × HX)", "what_changes": "the halogen X", "here": "Br"}], "method": "The structures were to be converged with r²SCAN+rVV10 on a slab, in the DFT code, after any search for them with a learned potential.", "no_result": "The step wasn't searched, since the product of the earlier step (*Ge)(*GeH)GeBr₂ + HBr(g) → (*Ge)GeBr₃ + *GeH₂ rearranged as it relaxed. ", "run_times": ["r²SCAN+rVV10 relaxation, with the learned potential PET-MAD choosing the steps, 6 runs (84 to 88 atoms): 169 to 220 s each on 16 vCPUs (AMD EPYC, Intel Xeon).", "r²SCAN+rVV10 single point, with a search for lower electronic states, 6 runs (84 to 88 atoms): 127 to 535 s each on 16 vCPUs (AMD EPYC, AMD EPYC 9755, Intel Xeon, Intel Xeon 6975P-C).", "search for the lowest product with the learned potential PET-MAD and D3(BJ), 3 runs (86 to 88 atoms): 180 to 293 s each on 16 vCPUs (AMD EPYC).", "r²SCAN+rVV10 relaxation of a molecule in the DFT code, with the learned potential PET-MAD choosing the steps (2 atoms): 11 s on 8 vCPUs (AMD EPYC).", "r²SCAN+rVV10 single point of a molecule in the DFT code, with a search for lower electronic states (2 atoms): 13 s on 8 vCPUs (AMD EPYC)."]}